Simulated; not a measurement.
{"material": "Pnma TlAgTe(101) on Pca2₁ HfO₂(210)", "family": "junctions of semiconductors and insulators", "design": {"substrate": "HfO2 Pca2_1", "film": "TlAgTe", "fit": 1}, "method": "One abrupt interface between two stoichiometric slabs in vacuum, at 0 K, with the film strained to the substrate. Indices are on the axes of each space group's standard setting. Each crystal was relaxed beforehand in r²SCAN+rVV10 in VASP. The learned potential PET-MAD ranked its faces and endings, and with D3 chose the arrangement, and but for magnetic metals and some other magnets set the film's thinning and inner displacements and each slab's far face, which DFT holds as they are. r²SCAN+rVV10 in our DFT code (PAW, 480 eV, dipole correction) relaxed up to 6 Å on each side of the interface, and the same atoms of each slab alone, for up to three pairs of endings. The values are those of the pair with the highest work of separation less the cost of its two cuts, which is the potential's less what the bare slabs gain in DFT. Band edges are those of the unstrained bulk crystals in HSE06, plus any spin–orbit shift from r²SCAN in VASP, lined up by the atoms' potentials in each slab's middle, and followed to the interface along any field there.", "check_against_measurements": {"summary": "The valence offsets were compared with published measurements on 103 pairs, whatever face was measured, and the conduction offsets on 40, many of them derived from measured gaps. They were 0.91 and 0.93 eV off (root mean square). Half of the valence offsets were within 0.38 eV, but 19 missed by over 1 eV, and the worst by 3.9 eV. Sorted afterwards, those with a face that is said to be made neutral by a partly filled plane, or with a warning of a field, did no better than predicting no change, and those with a gap of over 6 eV were about 1.2 eV off. The work and the dipole are unchecked. About a fifth of the library was added after this comparison: most of its magnets, ordered alloys and semimetals, every crystal of over 24 atoms, and those with Pr, Nd or a noble gas.", "properties": {"valence offset": {"bar": "missed, with a mean error in a change of 0.92 eV, against a bar of 0.35 and 1.76 for predicting no change", "least_change_taken_as_resolved": "0.95 eV"}, "conduction offset": {"bar": "missed, with a mean error in a change of 0.70 eV, against a bar of 0.35 and 1.42 for predicting no change", "least_change_taken_as_resolved": "0.95 eV"}}}, "warnings": ["Spin–orbit coupling may close or invert TlAgTe's gap, which these edges don't allow for, so they may be out by a few tenths of an eV.", "Nothing tests how far the two crystals would react in time, or whether this interface could be grown. Other faces, endings or oxygen contents can give very different values."], "substrate": {"formula": "HfO2", "space_group": "Pca2_1", "lattice_lengths_A": [5.223, 5.015, 5.037], "face": "(210)", "cells_in_the_ending": 1, "outer_planes_before_relaxing": "HfO, HfO at 0.3 Å, O₃ at 0.7 Å, O₂ at 1.1 Å", "on_the_relaxed_bare_face": "each element's outermost atom lies at a depth of 0.0 Å for O and 0.7 Å for Hf", "hse06_gap_eV": 6.04, "r2scan_rvv10_gap_without_spin_orbit_coupling_eV": 4.95, "spin_orbit_coupling_included": true, "bare_ionisation_energy_eV": 7.77, "bare_electron_affinity_eV": 1.72}, "film": {"formula": "TlAgTe", "space_group": "Pnma", "lattice_lengths_A": [8.725, 4.876, 7.83], "face": "(101)", "cells_in_the_ending": 1, "outer_planes_before_relaxing": "Tl₂Te, Ag at 0.5 Å, AgTe at 1.5 Å, AgTe at 2.4 Å", "on_the_relaxed_bare_face": "each element's outermost atom lies at a depth of 0.0 Å for Tl, 0.2 Å for Te and 1.3 Å for Ag", "note": "The lattice lengths are the unstrained crystal's, and the bare levels the strained film's.", "hse06_gap_eV": 0.88, "r2scan_rvv10_gap_without_spin_orbit_coupling_eV": 0.83, "spin_orbit_coupling_included": true, "bare_ionisation_energy_eV": 4.45, "bare_electron_affinity_eV": 3.57}, "fit": "1 cell of TlAgTe(101) on 1 of HfO₂(210), with [010] along [001], in 57.0 Å² and 144 atoms; the film is strained by +3.3% and −3.5% in the plane and −0.1% along its normal", "values": {"valence_offset_eV": 3.13, "conduction_offset_eV": -2.03, "work_of_separation_J_per_m2": 0.92, "shortest_distance_across_A": 2.48, "interface_dipole_eV": -0.18, "alignment": "straddling (type I), with the lower conduction edge in TlAgTe and the higher valence edge in TlAgTe"}, "standard_errors": {}, "definitions": {"valence_offset_eV": "The film's valence edge less the substrate's.", "conduction_offset_eV": "The film's conduction edge less the substrate's.", "work_of_separation_J_per_m2": "The energy to part the interface into two relaxed slabs, with the film still strained.", "shortest_distance_across_A": "The shortest distance between an atom of the substrate and one of the film.", "interface_dipole_eV": "How far joining raises the film's levels against the substrate's, from where a common vacuum level puts them."}, "search": ["the learned potential PET-MAD, with D3's dispersion, relaxed 32 placings, and has a work of separation of 0.94 J/m² for this one", "HfO₂ ends, before relaxing and in one cell of its face, in HfO, HfO at 0.3 Å, O₃ at 0.7 Å, O₂ at 1.1 Å", "TlAgTe ends, before relaxing and in one cell of its face, in Tl₂Te, Ag at 0.5 Å, AgTe at 1.5 Å, AgTe at 2.4 Å"], "other_endings": [], "bonding": "shortest distance across 2.48 Å (Ag–O, the film's atom first); contacts within 1.17 times their covalent radii and 0.7 Å of both atoms' shortest: Te–Hf 3.5 per nm² at 3.03–3.10 Å", "structure": {"cell_A": [[5.037, 0.0, 0.0], [0.0, 11.308, 0.0], [0.0, 0.0, 56.0]], "symbols": "O Hf Hf O O O O O O Hf Hf O O Hf Hf O O O O O O Hf Hf O O Hf Hf O O O O O O Hf Hf O O Hf Hf O O O O O O Hf Hf O O Hf Hf O O O O O O Hf Hf O O Hf Hf O O O O O O Hf Hf O O Hf Hf O O O O O O Hf Hf O O Hf Hf O O O O O O Hf Hf O Tl Tl Te Ag Ag Te Te Ag Ag Te Tl Tl Tl Tl Te Ag Ag Te Te Ag Ag Te Tl Tl Tl Tl Te Ag Ag Te Te Ag Ag Te Tl Tl Tl Tl Te Ag Ag Te Te Ag Ag Te Tl Tl", "substrate_atoms": 96, "positions_from_the_learned_potential_A": [[0.89, 6.33, 7.4], [2.06, 5.0, 8.23], [0.14, 10.59, 8.07], [1.14, 0.82, 7.4], [1.35, 8.99, 8.19], [3.92, 8.88, 8.34], [0.92, 3.38, 8.37], [3.43, 3.36, 8.45], [3.42, 0.03, 8.76], [2.26, 1.74, 8.79], [0.12, 7.4, 8.91], [3.45, 6.15, 9.12], [0.9, 10.84, 9.88], [2.62, 9.5, 9.78], [4.83, 3.63, 10.07], [0.98, 5.5, 9.92], [1.15, 2.04, 10.49], [3.68, 1.97, 10.69], [1.32, 8.01, 10.62], [3.85, 7.97, 10.8], [3.19, 4.41, 11.11], [2.59, 6.34, 11.14], [4.98, 0.49, 11.46], [3.27, 10.61, 11.42], [0.64, 3.85, 12.13], [2.44, 2.75, 12.2], [0.01, 8.21, 12.48], [0.72, 10.09, 12.49], [1.26, 6.49, 12.8], [3.78, 6.42, 12.94], [1.26, 1.2, 12.99], [3.78, 1.12, 13.13], [3.21, 8.82, 13.41], [2.52, 10.73, 13.43], [0.0, 4.92, 13.74], [3.21, 3.81, 13.74], [0.69, 8.25, 14.5], [2.52, 7.14, 14.51], [0.0, 1.33, 14.81], [0.69, 3.24, 14.84], [1.26, 10.94, 15.12], [3.78, 10.86, 15.26], [1.26, 5.64, 15.3], [3.78, 5.57, 15.44], [3.21, 1.96, 15.72], [2.52, 3.87, 15.75], [0.0, 9.37, 16.05], [3.21, 8.26, 16.06], [0.69, 1.39, 16.82], [2.52, 0.28, 16.83], [0.0, 5.78, 17.13], [0.69, 7.69, 17.15], [1.26, 4.08, 17.43], [3.78, 4.0, 17.57], [1.26, 10.09, 17.62], [3.78, 10.02, 17.76], [3.21, 6.41, 18.04], [2.52, 8.32, 18.07], [0.0, 2.51, 18.37], [3.21, 1.4, 18.37], [0.69, 5.84, 19.13], [2.52, 4.73, 19.14], [0.0, 10.23, 19.44], [0.69, 0.83, 19.47], [1.26, 8.53, 19.75], [3.78, 8.45, 19.89], [1.26, 3.23, 19.94], [3.78, 3.14, 20.13], [3.25, 10.87, 20.39], [2.52, 1.44, 20.39], [4.99, 6.91, 20.66], [3.2, 5.77, 20.75], [0.76, 10.36, 21.45], [2.48, 9.18, 21.43], [0.05, 3.33, 21.77], [0.72, 5.23, 21.79], [1.32, 1.72, 22.09], [3.83, 1.62, 22.28], [1.2, 7.66, 22.17], [3.7, 7.6, 22.37], [3.49, 4.12, 23.02], [2.39, 5.96, 22.8], [0.06, 0.12, 23.07], [3.39, 10.15, 23.01], [0.88, 3.47, 23.86], [2.62, 2.26, 23.91], [4.88, 7.88, 23.99], [0.92, 9.62, 24.02], [1.0, 6.28, 24.41], [3.54, 6.23, 24.52], [1.38, 0.77, 24.49], [3.84, 0.66, 24.75], [3.69, 8.77, 25.35], [2.59, 10.35, 24.9], [4.67, 4.65, 24.87], [3.32, 3.29, 25.52], [3.27, 8.83, 48.22], [0.74, 3.04, 48.6], [3.27, 0.76, 48.22], [0.71, 6.33, 46.96], [0.74, 0.13, 47.01], [3.24, 5.18, 47.1], [0.78, 8.88, 45.8], [3.27, 2.62, 45.96], [3.3, 7.32, 45.09], [0.76, 2.06, 44.67], [3.27, 11.02, 44.59], [0.77, 5.35, 44.15], [3.28, 3.53, 42.52], [0.76, 9.38, 42.39], [3.28, 7.03, 42.26], [0.76, 1.35, 41.98], [0.76, 6.27, 41.1], [3.28, 0.32, 41.04], [0.76, 3.66, 40.09], [3.28, 9.02, 40.03], [3.28, 2.63, 39.15], [0.76, 8.26, 38.87], [3.28, 5.92, 38.73], [0.76, 0.45, 38.6], [3.28, 9.8, 36.7], [0.76, 4.34, 36.56], [3.28, 1.99, 36.43], [0.76, 7.62, 36.15], [0.76, 1.22, 35.27], [3.28, 6.59, 35.21], [0.76, 9.92, 34.26], [3.28, 3.98, 34.21], [3.28, 8.9, 33.32], [0.76, 3.21, 33.05], [3.28, 0.87, 32.91], [0.76, 6.71, 32.78], [3.33, 4.74, 30.92], [0.85, 10.64, 30.74], [3.17, 8.14, 30.63], [0.83, 2.78, 30.19], [0.59, 7.47, 29.35], [3.35, 1.56, 29.62], [0.28, 5.01, 27.92], [3.49, 10.25, 28.58], [2.69, 3.63, 27.84], [1.01, 9.79, 27.45], [2.83, 7.09, 27.04], [0.24, 1.57, 26.79]], "relaxed_positions_A": [[0.89, 6.33, 7.4], [2.06, 5.0, 8.23], [0.14, 10.59, 8.07], [1.14, 0.82, 7.4], [1.35, 8.99, 8.19], [3.92, 8.88, 8.34], [0.92, 3.38, 8.37], [3.43, 3.36, 8.45], [3.42, 0.03, 8.76], [2.26, 1.74, 8.79], [0.12, 7.4, 8.91], [3.45, 6.15, 9.12], [0.9, 10.84, 9.88], [2.62, 9.5, 9.78], [4.83, 3.63, 10.07], [0.98, 5.5, 9.92], [1.15, 2.04, 10.49], [3.68, 1.97, 10.69], [1.32, 8.01, 10.62], [3.85, 7.97, 10.8], [3.19, 4.41, 11.11], [2.59, 6.34, 11.14], [4.98, 0.49, 11.46], [3.27, 10.61, 11.42], [0.64, 3.85, 12.13], [2.44, 2.75, 12.2], [0.01, 8.21, 12.48], [0.72, 10.09, 12.49], [1.26, 6.49, 12.8], [3.78, 6.42, 12.94], [1.26, 1.2, 12.99], [3.78, 1.12, 13.13], [3.21, 8.82, 13.41], [2.52, 10.73, 13.43], [0.0, 4.92, 13.74], [3.21, 3.81, 13.74], [0.69, 8.25, 14.5], [2.52, 7.14, 14.51], [0.0, 1.33, 14.81], [0.69, 3.24, 14.84], [1.26, 10.94, 15.12], [3.78, 10.86, 15.26], [1.26, 5.64, 15.3], [3.78, 5.57, 15.44], [3.21, 1.96, 15.72], [2.52, 3.87, 15.75], [0.0, 9.37, 16.05], [3.21, 8.26, 16.06], [0.69, 1.39, 16.82], [2.52, 0.28, 16.83], [0.0, 5.78, 17.13], [0.69, 7.69, 17.15], [1.26, 4.08, 17.43], [3.78, 4.0, 17.57], [1.26, 10.09, 17.62], [3.78, 10.02, 17.76], [3.21, 6.41, 18.04], [2.52, 8.32, 18.07], [0.0, 2.51, 18.37], [3.21, 1.4, 18.37], [0.69, 5.84, 19.13], [2.52, 4.73, 19.14], [0.0, 10.23, 19.44], [0.69, 0.83, 19.47], [1.26, 8.53, 19.75], [3.78, 8.45, 19.89], [1.26, 3.23, 19.94], [3.78, 3.15, 20.13], [3.23, 10.86, 20.37], [2.52, 1.44, 20.4], [4.99, 6.91, 20.67], [3.19, 5.78, 20.74], [0.75, 10.35, 21.44], [2.48, 9.18, 21.44], [0.04, 3.33, 21.77], [0.7, 5.23, 21.79], [1.32, 1.71, 22.08], [3.82, 1.61, 22.27], [1.21, 7.66, 22.17], [3.7, 7.59, 22.37], [3.48, 4.11, 22.98], [2.39, 5.95, 22.8], [0.06, 0.11, 23.07], [3.38, 10.16, 23.0], [0.88, 3.47, 23.84], [2.63, 2.26, 23.91], [4.88, 7.88, 24.0], [0.92, 9.62, 24.0], [1.01, 6.27, 24.41], [3.55, 6.22, 24.51], [1.37, 0.77, 24.48], [3.84, 0.65, 24.75], [3.67, 8.76, 25.32], [2.58, 10.35, 24.91], [4.69, 4.65, 24.89], [3.34, 3.29, 25.5], [3.27, 8.87, 48.22], [0.74, 3.07, 48.6], [3.27, 0.8, 48.23], [0.72, 6.37, 46.96], [0.74, 0.17, 47.01], [3.24, 5.22, 47.1], [0.78, 8.92, 45.81], [3.28, 2.65, 45.96], [3.31, 7.36, 45.1], [0.76, 2.1, 44.68], [3.28, 11.06, 44.6], [0.78, 5.38, 44.16], [3.28, 3.57, 42.53], [0.76, 9.42, 42.39], [3.28, 7.07, 42.26], [0.77, 1.39, 41.98], [0.77, 6.31, 41.1], [3.28, 0.36, 41.04], [0.76, 3.7, 40.09], [3.28, 9.06, 40.03], [3.29, 2.67, 39.15], [0.77, 8.29, 38.88], [3.28, 5.96, 38.74], [0.77, 0.49, 38.61], [3.28, 9.84, 36.7], [0.76, 4.38, 36.57], [3.28, 2.03, 36.44], [0.77, 7.66, 36.16], [0.77, 1.26, 35.28], [3.28, 6.63, 35.22], [0.76, 9.96, 34.27], [3.28, 4.02, 34.21], [3.29, 8.94, 33.33], [0.77, 3.25, 33.05], [3.28, 0.91, 32.91], [0.77, 6.75, 32.78], [3.33, 4.73, 30.94], [0.85, 10.63, 30.76], [3.18, 8.15, 30.63], [0.85, 2.72, 30.24], [0.6, 7.46, 29.39], [3.36, 1.56, 29.6], [0.26, 5.02, 27.91], [3.46, 10.27, 28.56], [2.64, 3.63, 27.85], [0.97, 9.79, 27.42], [2.84, 7.12, 27.08], [0.25, 1.58, 26.82]], "largest_force_eV_per_A": 0.028}, "run_times": ["structure search with the learned potential PET-MAD and D3 (144 atoms): 421 s on 16 vCPUs (AMD EPYC).", "r²SCAN+rVV10 potentials and edges of a bulk crystal in our DFT code, 2 runs (12 atoms): 10 to 13 s each on 16 vCPUs (AMD EPYC, Intel Xeon).", "HSE06 band edges of a bulk crystal in our DFT code, 2 runs (12 atoms): 11 to 20 s each on 16 vCPUs (AMD EPYC).", "r²SCAN+rVV10 relaxation of a slab in our DFT code, 3 runs (48 to 144 atoms): 104 to 559 s each on 16 vCPUs (AMD EPYC).", "r²SCAN+rVV10 single point of a slab in our DFT code, 3 runs (48 to 144 atoms): 32 to 226 s each on 16 vCPUs (AMD EPYC)."]}